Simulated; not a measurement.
{"series": "Paramagnetic pairs with W on a site of Hf in Hf₀.₅Zr₀.₅O₂ in hafnia's polar orthorhombic form, with Hf and Zr in alternate (001) planes, at the charge -2", "what_changes": "its partner (a small v is a vacancy)", "about": "These values are gathered from the members' own records, and the series may have further members that aren't given here. A pair of members is compared in the methods that have both. The methods disagree on it if two put it in opposite orders, each by more than any stated margin, and it's otherwise too close to tell if one is within that margin. Signs are counted likewise. A percentage is null where the mean size is within the margin. Agreement between methods doesn't show that they're right.", "quantities": [{"quantity": "the principal hyperfine coupling of ¹⁷⁷Hf, for the shell and along the axis where it's largest in HSE06, in MHz", "methods_and_checks": ["These are calculated by DFT in VASP, in HSE06, a dielectric-dependent PBE0, r²SCAN and PBEsol, all at HSE06's static structure, with no spin–orbit coupling. Even in the hybrids, a small isotropic part can be off by tens of per cent or more for that reason, as each record's tests on radicals show. Each cell has one k-point. For the same spin density a coupling goes as 1/S. Against measured couplings, HSE06's median error in size was 7% for nuclei other than transition-metal guests' own, which passed our check, and 39% for those, which missed it: d³ and d⁵ ions were too small, and the d⁷ and d⁸ ions of Co, Ni and Cu too large."], "members": [{"member": "Al_Hf, S = 3/2", "note": "a small coupling of Zr is rough; the PAW file's error in its metal's a is large", "HSE06": 5.6, "DD-PBE0": 5.78, "r²SCAN": 5.46, "PBEsol": 6.95}, {"member": "Al_Zr, S = 3/2", "note": "a small coupling of Zr is rough; the PAW file's error in its metal's a is large", "HSE06": 5.91, "DD-PBE0": 6.14, "r²SCAN": 5.87, "PBEsol": 7.78}, {"member": "Ga_Hf, S = 3/2", "note": "a small coupling of Zr is rough; the PAW file's error in its metal's a is large", "HSE06": 4.78, "DD-PBE0": 4.94, "r²SCAN": 4.57, "PBEsol": 5.93}, {"member": "H_i, S = 1/2", "note": "a small coupling of Zr is rough; the PAW file's error in its metal's a is large", "HSE06": 3.01, "DD-PBE0": 3.13, "PBEsol": 3.69}, {"member": "La_Hf, S = 3/2", "note": "a small coupling of Zr is rough; the PAW file's error in its metal's a is large", "HSE06": 1.95, "DD-PBE0": 2.05, "r²SCAN": 1.79, "PBEsol": 2.53}, {"member": "La_Zr, S = 3/2", "note": "a small coupling of Zr is rough; the PAW file's error in its metal's a is large", "HSE06": 4.25, "DD-PBE0": 4.38, "r²SCAN": 3.96, "PBEsol": 5.27}, {"member": "Mg_Hf, S = 1", "note": "a small coupling of Zr is rough; the PAW file's error in its metal's a is large", "HSE06": 4.75, "DD-PBE0": 4.81, "r²SCAN": 4.41, "PBEsol": 4.83}, {"member": "O_i, S = 1", "note": "a small coupling of Zr is rough; the PAW file's error in its metal's a is large", "HSE06": 11.4, "DD-PBE0": 11.8, "r²SCAN": 11.8, "PBEsol": 14.5}, {"member": "Sr_Hf, S = 1", "note": "a small coupling of Zr is rough; the PAW file's error in its metal's a is large", "HSE06": 7.69, "DD-PBE0": 7.92, "r²SCAN": 7.73, "PBEsol": 9.33}]}, {"quantity": "the principal hyperfine coupling of ¹⁷O, for the shell and along the axis where it's largest in HSE06, in MHz", "methods_and_checks": ["These are calculated by DFT in VASP, in HSE06, a dielectric-dependent PBE0, r²SCAN and PBEsol, all at HSE06's static structure, with no spin–orbit coupling. Even in the hybrids, a small isotropic part can be off by tens of per cent or more for that reason, as each record's tests on radicals show. Each cell has one k-point. For the same spin density a coupling goes as 1/S. Against measured couplings, HSE06's median error in size was 7% for nuclei other than transition-metal guests' own, which passed our check, and 39% for those, which missed it: d³ and d⁵ ions were too small, and the d⁷ and d⁸ ions of Co, Ni and Cu too large."], "members": [{"member": "Al_Hf, S = 3/2", "note": "a small coupling of Zr is rough; the PAW file's error in its metal's a is large", "HSE06": -7.5, "DD-PBE0": -7.5, "r²SCAN": -8.3, "PBEsol": -7.01}, {"member": "Al_Zr, S = 3/2", "note": "a small coupling of Zr is rough; the PAW file's error in its metal's a is large", "HSE06": -9.3, "DD-PBE0": -9.4, "r²SCAN": -13.5, "PBEsol": -8.97}, {"member": "Ga_Hf, S = 3/2", "note": "a small coupling of Zr is rough; the PAW file's error in its metal's a is large", "HSE06": -10.4, "DD-PBE0": -10.4, "r²SCAN": -10.9, "PBEsol": -9.93}, {"member": "H_i, S = 1/2", "note": "a small coupling of Zr is rough; the PAW file's error in its metal's a is large", "HSE06": -13.0, "DD-PBE0": -12.9, "r²SCAN": -15.9, "PBEsol": -12.0}, {"member": "La_Hf, S = 3/2", "note": "a small coupling of Zr is rough; the PAW file's error in its metal's a is large", "HSE06": -8.33, "DD-PBE0": -8.36, "r²SCAN": -8.73, "PBEsol": -8.03}, {"member": "La_Zr, S = 3/2", "note": "a small coupling of Zr is rough; the PAW file's error in its metal's a is large", "HSE06": -11.9, "DD-PBE0": -12.0, "r²SCAN": -12.7, "PBEsol": -11.6}, {"member": "Mg_Hf, S = 1", "note": "a small coupling of Zr is rough; the PAW file's error in its metal's a is large", "HSE06": 6.77, "DD-PBE0": 6.61, "r²SCAN": 1.86, "PBEsol": 7.0}, {"member": "O_i, S = 1", "note": "a small coupling of Zr is rough; the PAW file's error in its metal's a is large", "HSE06": 6.23, "DD-PBE0": 6.06, "r²SCAN": 1.83, "PBEsol": 6.22}, {"member": "Sr_Hf, S = 1", "note": "a small coupling of Zr is rough; the PAW file's error in its metal's a is large", "HSE06": -6.11, "DD-PBE0": -6.03, "r²SCAN": -9.63, "PBEsol": -5.02}], "agreement": {"margin": 1.0, "all methods": {"on_each_member's_sign": {"agree": 9, "disagree": 0}, "on_each_pair's_order": {"agree": 28, "disagree": 2, "too_close_to_tell": 6}}, "DD-PBE0 against HSE06": {"on_each_member's_sign": {"agree": 9, "disagree": 0}, "on_each_pair's_order": {"agree": 31, "disagree": 0, "too_close_to_tell": 5}, "mean_difference": -0.0422, "mean_absolute_difference_as_percent_of_the_mean_size": 0.9, "mean_absolute_difference_in_changes_between_members_as_percent_of_their_mean_size": 1.5}, "r²SCAN against HSE06": {"on_each_member's_sign": {"agree": 9, "disagree": 0}, "on_each_pair's_order": {"agree": 29, "disagree": 2, "too_close_to_tell": 5}, "mean_difference": -2.49, "mean_absolute_difference_as_percent_of_the_mean_size": 28.2, "mean_absolute_difference_in_changes_between_members_as_percent_of_their_mean_size": 27.3}, "PBEsol against HSE06": {"on_each_member's_sign": {"agree": 9, "disagree": 0}, "on_each_pair's_order": {"agree": 31, "disagree": 0, "too_close_to_tell": 5}, "mean_difference": 0.467, "mean_absolute_difference_as_percent_of_the_mean_size": 5.3, "mean_absolute_difference_in_changes_between_members_as_percent_of_their_mean_size": 5.0}}}, {"quantity": "the principal hyperfine coupling of ⁹¹Zr, for the shell and along the axis where it's largest in HSE06, in MHz", "methods_and_checks": ["These are calculated by DFT in VASP, in HSE06, a dielectric-dependent PBE0, r²SCAN and PBEsol, all at HSE06's static structure, with no spin–orbit coupling. Even in the hybrids, a small isotropic part can be off by tens of per cent or more for that reason, as each record's tests on radicals show. Each cell has one k-point. For the same spin density a coupling goes as 1/S. Against measured couplings, HSE06's median error in size was 7% for nuclei other than transition-metal guests' own, which passed our check, and 39% for those, which missed it: d³ and d⁵ ions were too small, and the d⁷ and d⁸ ions of Co, Ni and Cu too large."], "members": [{"member": "Al_Hf, S = 3/2", "note": "a small coupling of Zr is rough; the PAW file's error in its metal's a is large", "HSE06": -6.45, "DD-PBE0": -6.7, "r²SCAN": -5.86, "PBEsol": -7.86}, {"member": "Al_Zr, S = 3/2", "note": "a small coupling of Zr is rough; the PAW file's error in its metal's a is large", "HSE06": 6.5}, {"member": "Ga_Hf, S = 3/2", "note": "a small coupling of Zr is rough; the PAW file's error in its metal's a is large", "HSE06": -5.89, "DD-PBE0": -5.96, "r²SCAN": -5.28, "PBEsol": -6.72}, {"member": "H_i, S = 1/2", "note": "a small coupling of Zr is rough; the PAW file's error in its metal's a is large", "HSE06": -11.3, "DD-PBE0": -11.9, "r²SCAN": -10.4, "PBEsol": -13.1}, {"member": "La_Hf, S = 3/2", "note": "a small coupling of Zr is rough; the PAW file's error in its metal's a is large", "HSE06": -7.37, "DD-PBE0": -7.57, "r²SCAN": -6.76, "PBEsol": -8.6}, {"member": "La_Zr, S = 3/2", "note": "a small coupling of Zr is rough; the PAW file's error in its metal's a is large", "HSE06": -5.67, "DD-PBE0": -5.84, "r²SCAN": -5.09, "PBEsol": -6.37}, {"member": "Mg_Hf, S = 1", "note": "a small coupling of Zr is rough; the PAW file's error in its metal's a is large", "HSE06": -8.4, "DD-PBE0": -8.99, "r²SCAN": -7.49, "PBEsol": -9.68}, {"member": "O_i, S = 1", "note": "a small coupling of Zr is rough; the PAW file's error in its metal's a is large", "HSE06": -5.98, "DD-PBE0": -6.06, "r²SCAN": -5.11, "PBEsol": -6.22}, {"member": "Sr_Hf, S = 1", "note": "a small coupling of Zr is rough; the PAW file's error in its metal's a is large", "HSE06": -6.47, "DD-PBE0": -6.47, "r²SCAN": -5.69, "PBEsol": -7.14}]}]}